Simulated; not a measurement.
{"material": "Fd-3m Ge(110) on F-43m AlAs(110)", "family": "junctions of semiconductors and insulators", "design": {"substrate": "AlAs", "film": "Ge", "fit": 1}, "method": "One abrupt interface between two stoichiometric slabs in vacuum, at 0 K, with the film strained to the substrate. Indices are on the axes of each space group's standard setting. Each crystal was relaxed beforehand in r²SCAN+rVV10 in VASP. The learned potential PET-MAD ranked its faces and endings, and with D3 chose the arrangement, and but for magnetic metals and some other magnets set the film's thinning and inner displacements and each slab's far face, which DFT holds as they are. r²SCAN+rVV10 in our DFT code (PAW, 480 eV, dipole correction) relaxed up to 6 Å on each side of the interface, and the same atoms of each slab alone, for up to three pairs of endings. The values are those of the pair with the highest work of separation less the cost of its two cuts, which is the potential's less what the bare slabs gain in DFT. Band edges are those of the unstrained bulk crystals in HSE06, plus any spin–orbit shift from r²SCAN in VASP, lined up by the atoms' potentials in each slab's middle, and followed to the interface along any field there.", "check_against_measurements": {"summary": "The valence offsets were compared with published measurements on 103 pairs, whatever face was measured, and the conduction offsets on 40, many of them derived from measured gaps. They were 0.91 and 0.93 eV off (root mean square). Half of the valence offsets were within 0.38 eV, but 19 missed by over 1 eV, and the worst by 3.9 eV. Sorted afterwards, those with a face that is said to be made neutral by a partly filled plane, or with a warning of a field, did no better than predicting no change, and those with a gap of over 6 eV were about 1.2 eV off. The work and the dipole are unchecked. About a fifth of the library was added after this comparison: most of its magnets, ordered alloys and semimetals, every crystal of over 24 atoms, and those with Pr, Nd or a noble gas.", "properties": {"valence offset": {"bar": "missed, with a mean error in a change of 0.92 eV, against a bar of 0.35 and 1.76 for predicting no change", "least_change_taken_as_resolved": "0.95 eV"}, "conduction offset": {"bar": "missed, with a mean error in a change of 0.70 eV, against a bar of 0.35 and 1.42 for predicting no change", "least_change_taken_as_resolved": "0.95 eV"}}}, "known_limit": "Our DFT code often warns that a k-mesh, which is shifted off Γ, lacks the crystal's symmetry. For 107 bulk crystals with that warning, the HSE06 gaps were within 0.1 eV of VASP's. Its effect on the slabs is untested.", "warnings": ["Nothing tests how far the two crystals would react in time, or whether this interface could be grown. Other faces, endings or oxygen contents can give very different values."], "substrate": {"formula": "AlAs", "space_group": "F-43m", "lattice_lengths_A": [5.667, 5.667, 5.667], "face": "(110)", "cells_in_the_ending": 1, "outer_planes_before_relaxing": "AlAs, AlAs at 2.0 Å", "on_the_relaxed_bare_face": "each element's outermost atom lies at a depth of 0.0 Å for As and 0.7 Å for Al", "hse06_gap_eV": 1.98, "r2scan_rvv10_gap_without_spin_orbit_coupling_eV": 1.76, "spin_orbit_coupling_included": true, "bare_ionisation_energy_eV": 5.74, "bare_electron_affinity_eV": 3.76}, "film": {"formula": "Ge", "space_group": "Fd-3m", "lattice_lengths_A": [5.658, 5.658, 5.658], "face": "(110)", "cells_in_the_ending": 1, "outer_planes_before_relaxing": "Ge₂, Ge₂ at 2.0 Å", "note": "The lattice lengths are the unstrained crystal's, and the bare levels the strained film's.", "hse06_gap_eV": 0.67, "r2scan_rvv10_gap_without_spin_orbit_coupling_eV": 0.44, "spin_orbit_coupling_included": true, "bare_ionisation_energy_eV": 4.73, "bare_electron_affinity_eV": 4.06}, "fit": "1 cell of Ge(110) on 1 of AlAs(110), with [1-10] along [1-10], in 22.7 Å² and 42 atoms; the film is strained by +0.2% and +0.2% in the plane and +0.0% along its normal", "values": {"valence_offset_eV": 1.3, "conduction_offset_eV": -0.01, "work_of_separation_J_per_m2": 2.11, "shortest_distance_across_A": 2.47, "interface_dipole_eV": 0.29, "alignment": "between types I and II, as the two conduction edges are nearly level"}, "standard_errors": {}, "definitions": {"valence_offset_eV": "The film's valence edge less the substrate's.", "conduction_offset_eV": "The film's conduction edge less the substrate's.", "work_of_separation_J_per_m2": "The energy to part the interface into two relaxed slabs, with the film still strained.", "shortest_distance_across_A": "The shortest distance between an atom of the substrate and one of the film.", "interface_dipole_eV": "How far joining raises the film's levels against the substrate's, from where a common vacuum level puts them."}, "search": ["the learned potential PET-MAD, with D3's dispersion, relaxed 32 placings, and has a work of separation of 2.15 J/m² for this one", "AlAs ends, before relaxing and in one cell of its face, in AlAs, AlAs at 2.0 Å", "Ge ends, before relaxing and in one cell of its face, in Ge₂, Ge₂ at 2.0 Å", "the far face of Ge, away from the interface, is capped with hydrogen, which the count of atoms includes"], "other_endings": [], "bonding": "shortest distance across 2.47 Å (Ge–Al, the film's atom first); contacts within 1.17 times their covalent radii and 0.7 Å of both atoms' shortest: Ge–Al 4.4 per nm² at 2.47 Å, Ge–As 4.4 per nm² at 2.47 Å", "structure": {"cell_A": [[4.007, 0.0, 0.0], [0.0, 5.667, 0.0], [0.0, 0.0, 53.76]], "symbols": "Al As Al As Al As Al As Al As Al As Al As Al As Al As Ge Ge Ge Ge Ge Ge Ge Ge Ge Ge Ge Ge Ge Ge Ge Ge Ge Ge Ge Ge Ge Ge H H", "substrate_atoms": 18, "positions_from_the_learned_potential_A": [[4.0, 5.24, 7.83], [2.0, 4.08, 7.15], [2.0, 2.85, 9.28], [4.01, 1.43, 9.39], [0.0, 5.65, 11.39], [2.0, 4.22, 11.35], [2.0, 2.83, 13.37], [0.0, 1.42, 13.37], [0.0, 0.0, 15.38], [2.0, 4.25, 15.38], [2.0, 2.83, 17.38], [0.0, 1.42, 17.38], [4.01, 5.66, 19.36], [2.0, 4.25, 19.39], [2.0, 2.82, 21.38], [4.0, 1.42, 21.36], [4.0, 0.04, 23.37], [2.0, 4.29, 23.37], [4.0, 1.63, 45.36], [2.0, 3.01, 45.36], [2.0, 4.45, 43.39], [4.0, 0.19, 43.39], [4.0, 1.61, 41.39], [2.0, 3.03, 41.39], [1.99, 4.44, 39.39], [4.0, 0.19, 39.39], [4.0, 1.61, 37.39], [1.99, 3.03, 37.39], [1.99, 4.44, 35.39], [4.0, 0.19, 35.39], [4.0, 1.61, 33.39], [1.99, 3.03, 33.39], [1.99, 4.44, 31.39], [4.0, 0.19, 31.39], [4.0, 1.61, 29.39], [2.0, 3.03, 29.38], [2.0, 4.46, 27.38], [4.0, 0.21, 27.38], [4.0, 1.54, 25.34], [2.0, 2.95, 25.43], [4.0, 0.73, 46.6], [2.0, 3.91, 46.61]], "relaxed_positions_A": [[4.0, 5.24, 7.83], [2.0, 4.08, 7.15], [2.0, 2.85, 9.28], [4.01, 1.43, 9.39], [0.0, 5.65, 11.39], [2.0, 4.22, 11.35], [2.0, 2.83, 13.37], [0.0, 1.42, 13.37], [0.0, 0.0, 15.38], [2.0, 4.25, 15.38], [2.0, 2.83, 17.38], [0.0, 1.42, 17.38], [4.01, 5.66, 19.38], [2.0, 4.25, 19.39], [2.0, 2.83, 21.39], [4.0, 1.42, 21.36], [4.0, 0.05, 23.4], [2.0, 4.28, 23.38], [4.01, 1.63, 45.37], [2.0, 3.0, 45.37], [2.0, 4.44, 43.4], [4.01, 0.19, 43.4], [4.0, 1.61, 41.4], [2.0, 3.02, 41.4], [2.0, 4.44, 39.4], [4.0, 0.19, 39.4], [4.0, 1.61, 37.4], [2.0, 3.02, 37.4], [2.0, 4.44, 35.4], [4.0, 0.19, 35.4], [4.0, 1.61, 33.4], [2.0, 3.02, 33.4], [2.0, 4.44, 31.4], [4.0, 0.19, 31.4], [4.0, 1.61, 29.4], [2.0, 3.02, 29.39], [2.0, 4.45, 27.4], [4.0, 0.2, 27.4], [4.0, 1.54, 25.36], [2.0, 2.95, 25.45], [4.01, 0.72, 46.61], [2.0, 3.91, 46.61]], "largest_force_eV_per_A": 0.014}, "run_times": ["structure search with the learned potential PET-MAD and D3 (42 atoms): 114 s on 16 vCPUs (Intel Xeon).", "r²SCAN+rVV10 potentials and edges of a bulk crystal in our DFT code, 2 runs (2 atoms): 3 to 4 s each on 16 vCPUs (AMD EPYC).", "HSE06 band edges of a bulk crystal in our DFT code, 2 runs (2 atoms): 4 to 6 s each on 16 vCPUs (AMD EPYC).", "r²SCAN+rVV10 relaxation of a slab in our DFT code, 3 runs (18 to 42 atoms): 20 to 56 s each on 16 vCPUs (AMD EPYC, Intel Xeon).", "r²SCAN+rVV10 single point of a slab in our DFT code, 3 runs (18 to 42 atoms): 7 to 32 s each on 16 vCPUs (AMD EPYC, Intel Xeon)."]}